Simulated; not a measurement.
{"title": "Ordered monolayers of R–COOH (R = butyl) on bare RuAl(110)", "method": "Plane-wave PAW DFT in VASP 6.6.1, at 0 K with no vibrations. rev-vdW-DF2 relaxed the structures, and r²SCAN+rVV10, optB88-vdW and BEEF-vdW are single points on those. The three vdW-DFs use VASP's recommended PAW datasets at 500 eV, and r²SCAN+rVV10 harder ones at 600 eV. The single points have real-space projectors, a dipole correction and on a metal a finer mesh of k-points than the relaxations. Smearing is Gaussian, of 0.15 eV on a metal and otherwise 0.03, and energies are extrapolated to none. At each density, rigid molecules with extended chains were packed from random starts, the learned potential PET-MAD-S with D3 relaxed and varied the best of those, and DFT relaxed the lowest few. The free molecule is the lowest of up to four conformers, with its chain extended. Where a layer seemed to lie too high it had a further start, which was built from a like layer with another tail or on a like face, or came from a longer search on the potential.", "known_errors": "This kind of calculation missed our marks against measured monolayers, each of which was compared at its measured density, or else at the one with the lowest energy per molecule. For 33 layers the change of work function was off by 0.5 to 0.6 eV (69 to 87%, by the functional), mostly too negative, which is about as poor as guessing one value. Only 8 of those were measured from a clean face, and there rev-vdW-DF2 was off by 0.4 eV (56%). The tilts of 22 were off by 23° (109%), mostly too large. The thicknesses of 13 were off by 18%, and the densities of 18 by 19%, both mostly too small. The energies are unchecked. A second, harder search of 55 random layers found a packing over 0.1 eV lower for 3 of them, by up to 0.3 eV (16%). It moved their changes of work function, which depend strongly on the packing, by about 0.14 eV (12%) on average, and by up to 1.6 eV. Finer k-points moved 16 layers' energies by at most 0.02 eV (0.3% on average). The layer is a perfect crystal with at most three molecules in its cell, on a flat face. So small a cell can space the heads unevenly, which overstates a layer's crowding. A real layer has disordered chains, domains and pinholes, and may rebuild the face, as thiolates do on Cu, Ag and Au by binding adatoms. The search started from the stated form of the head, with acidic protons free to move, so another form may be lower. No barrier to forming the layer, or to its falling apart, was calculated. The energies leave out the entropy that a gas loses on binding, and any solvent, so they don't by themselves say which density forms. ", "face": {"name": "bare RuAl(110)", "made": "The slab was cut from the bulk crystal, with 4 atomic layers. The lowest 2 are held at the bulk's places. It keeps the lattice constants of r²SCAN+rVV10, and was relaxed again in each layer's own cell.", "caveat": "In r²SCAN+rVV10 this slab is slightly lower with weak magnetic moments, which may be an artefact of the functional."}, "molecule": {"formula": "C₅H₁₀O₂", "smiles": "OC(=O)CCCC", "R": "butyl"}, "equation": "R–COOH → RCOO* + ½ H₂", "notation": "* marks what is on the face, and a negative energy is downhill from the clean face and the gas. A tilt is from the face's normal, and the thickness runs from the clean face's highest atom to each molecule's highest, both other than H, and is averaged over the cell's molecules. The change of work function is that of the vacuum level over the face, against that under the slab.", "layers": [{"molecules_per_nm²": 5.32, "area_per_molecule_Å²": 18.8, "molecules_in_the_cell": 2, "k_points": "6×8", "energy_of_the_equation_per_molecule_eV": {"rev-vdW-DF2": -1.61, "r²SCAN+rVV10": -1.69, "optB88-vdW": -1.85, "BEEF-vdW": -1.2}, "energy_per_area_in_rev-vdW-DF2_eV_per_nm²": -8.6, "change_of_work_function_eV": {"rev-vdW-DF2": -1.43, "r²SCAN+rVV10": -1.44, "optB88-vdW": -1.37, "BEEF-vdW": -1.28}, "work_function_of_the_clean_slab_eV": {"rev-vdW-DF2": 4.95, "r²SCAN+rVV10": 4.81, "optB88-vdW": 4.91, "BEEF-vdW": 4.91}, "tilt_of_each_tail_degrees": [39, 39], "thickness_Å": 7.0, "gauche_bonds_within_the_cell's_tails": 0, "each_molecule's_bonds_to_the_face_Å": ["O–Al 1.88, O–Ru 2.11", "O–Ru 2.13, O–Ru 2.13"], "packings_relaxed_with_the_potential": 80, "DFT's_other_packings_above_it_eV_per_molecule": [0.03, 0.04, 0.09]}, {"molecules_per_nm²": 3.99, "area_per_molecule_Å²": 25.1, "molecules_in_the_cell": 1, "k_points": "7×10", "energy_of_the_equation_per_molecule_eV": {"rev-vdW-DF2": -1.61, "r²SCAN+rVV10": -1.63, "optB88-vdW": -1.84, "BEEF-vdW": -1.36}, "energy_per_area_in_rev-vdW-DF2_eV_per_nm²": -6.4, "change_of_work_function_eV": {"rev-vdW-DF2": -1.45, "r²SCAN+rVV10": -1.51, "optB88-vdW": -1.42, "BEEF-vdW": -1.33}, "work_function_of_the_clean_slab_eV": {"rev-vdW-DF2": 4.95, "r²SCAN+rVV10": 4.8, "optB88-vdW": 4.91, "BEEF-vdW": 4.9}, "tilt_of_each_tail_degrees": [51], "thickness_Å": 6.4, "gauche_bonds_within_the_cell's_tails": 0, "each_molecule's_bonds_to_the_face_Å": ["O–Al 1.91, O–Ru 2.13"], "packings_relaxed_with_the_potential": 74, "DFT's_other_packings_above_it_eV_per_molecule": [0.05, 0.12, 0.14]}, {"molecules_per_nm²": 3.19, "area_per_molecule_Å²": 31.3, "molecules_in_the_cell": 2, "k_points": "5×6", "energy_of_the_equation_per_molecule_eV": {"rev-vdW-DF2": -1.65, "r²SCAN+rVV10": -1.7, "optB88-vdW": -1.88, "BEEF-vdW": -1.34}, "energy_per_area_in_rev-vdW-DF2_eV_per_nm²": -5.3, "change_of_work_function_eV": {"rev-vdW-DF2": -1.15, "r²SCAN+rVV10": -1.2, "optB88-vdW": -1.13, "BEEF-vdW": -1.05}, "work_function_of_the_clean_slab_eV": {"rev-vdW-DF2": 4.95, "r²SCAN+rVV10": 4.81, "optB88-vdW": 4.92, "BEEF-vdW": 4.91}, "tilt_of_each_tail_degrees": [76, 76], "thickness_Å": 5.0, "gauche_bonds_within_the_cell's_tails": 0, "each_molecule's_bonds_to_the_face_Å": ["O–Al 1.90, O–Ru 2.13", "O–Al 1.90, O–Ru 2.13"], "packings_relaxed_with_the_potential": 80, "DFT's_other_packings_above_it_eV_per_molecule": [0.1, 0.12]}], "between_the_densities": {"molecules_per_nm²_with_the_lowest_energy_per_molecule": {"rev-vdW-DF2": 3.19, "r²SCAN+rVV10": 3.19, "optB88-vdW": 3.19, "BEEF-vdW": 3.99}, "one_density_is_within_0.05_eV_of_the_lowest_in_every_method": true, "energy_of_each_added_molecule_eV": {"from 3.19 to 3.99 per nm²": {"rev-vdW-DF2": -1.4, "r²SCAN+rVV10": -1.3, "optB88-vdW": -1.7, "BEEF-vdW": -1.4}, "from 3.99 to 5.32 per nm²": {"rev-vdW-DF2": -1.6, "r²SCAN+rVV10": -1.9, "optB88-vdW": -1.9, "BEEF-vdW": -0.7}}, "note": "An added molecule's energy is a small difference between two layers, which magnifies their errors several times."}, "structure_of_one_layer": {"molecules_per_nm²": 5.32, "cell_Å": [[-5.954, 4.21, 0.0], [-2.977, -4.21, 0.0], [0.0, 0.0, 36.0]], "atoms_Å": ["Ru -2.98 2.10 1.00 held", "Al -1.49 0.00 1.00 held", "Ru -2.98 0.00 3.10 held", "Al -4.47 -2.10 3.10 held", "Ru -2.98 2.11 5.19", "Al -4.47 0.00 5.20", "Ru -5.88 -0.01 7.36", "Al -4.45 2.16 7.25", "Ru -2.98 -2.10 1.00 held", "Al -7.44 0.00 1.00 held", "Ru 0.00 0.00 3.10 held", "Al -1.49 -2.10 3.10 held", "Ru -2.94 -2.10 5.27", "Al -1.50 0.01 5.20", "Ru -3.05 0.01 7.33", "Al -4.49 -2.16 7.27", "Ru -5.95 2.10 1.00 held", "Al -4.47 0.00 1.00 held", "Ru -5.95 0.00 3.10 held", "Al -4.47 2.10 3.10 held", "Ru -5.98 2.11 5.25", "Al -7.43 -0.00 5.20", "Ru -2.99 -4.21 7.30", "Al -1.50 -2.13 7.59", "O -1.39 -1.97 9.46", "C -0.71 -1.04 10.03", "O -0.06 -0.14 9.41", "C -0.66 -1.07 11.54", "C 0.18 0.03 12.18", "C 0.27 -0.13 13.70", "C 1.11 0.94 14.37", "H -1.70 -1.04 11.90", "H -0.29 -2.07 11.82", "H 1.19 0.02 11.73", "H -0.24 1.02 11.92", "H 0.68 -1.13 13.93", "H -0.75 -0.13 14.13", "H 0.69 1.95 14.20", "H 2.14 0.95 13.98", "H 1.17 0.79 15.46", "O -3.32 0.18 9.43", "C -4.44 0.03 10.03", "O -5.58 -0.10 9.46", "C -4.40 -0.03 11.54", "C -3.55 1.07 12.18", "C -3.46 0.90 13.70", "C -2.62 1.98 14.38", "H -5.44 -0.01 11.92", "H -3.99 -1.02 11.81", "H -2.54 1.05 11.74", "H -3.97 2.06 11.93", "H -3.04 -0.09 13.93", "H -4.48 0.90 14.13", "H -3.05 2.98 14.22", "H -1.60 2.00 13.98", "H -2.55 1.82 15.47"]}, "run_times": ["rev-vdW-DF2 relaxation of a molecule in VASP, with the learned potential PET-MAD-S choosing the steps, 2 runs (17 atoms): 191 to 204 s each on 32 vCPUs (AMD EPYC).", "single points of a molecule in VASP, in rev-vdW-DF2, optB88-vdW, BEEF-vdW (17 atoms): 233 s on 32 vCPUs (AMD EPYC).", "single points of a molecule in VASP, in r²SCAN+rVV10 (17 atoms): 247 s on 32 vCPUs (Intel Xeon).", "rev-vdW-DF2 relaxation of a molecule in VASP, with the learned potential PET-MAD-S choosing the steps (2 atoms): 160 s on 8 vCPUs (AMD EPYC).", "single points of a molecule in VASP, in rev-vdW-DF2, optB88-vdW, BEEF-vdW (2 atoms): 206 s on 8 vCPUs (AMD EPYC).", "single points of a molecule in VASP, in r²SCAN+rVV10 (2 atoms): 183 s on 8 vCPUs (AMD EPYC).", "search over packings with the learned potential PET-MAD-S and D3, 2 runs (56 to 72 atoms): 247 to 411 s each on 32 vCPUs (AMD EPYC, Intel Xeon).", "rev-vdW-DF2 relaxation in VASP, with the learned potential PET-MAD-S choosing the steps, 7 runs (56 to 72 atoms): 666 to 2,816 s each on 32 vCPUs (AMD EPYC, Intel Xeon).", "rev-vdW-DF2 relaxation in VASP, with the learned potential PET-MAD-S choosing the steps, 13 runs (16 to 40 atoms): 438 to 2,068 s each on 16 vCPUs (AMD EPYC, Intel Xeon).", "single points in VASP, in rev-vdW-DF2, optB88-vdW, BEEF-vdW, 4 runs (56 to 72 atoms): 1,667 to 4,099 s each on 32 vCPUs (AMD EPYC, Intel Xeon).", "single points in VASP, in rev-vdW-DF2, optB88-vdW, BEEF-vdW, 8 runs (16 to 40 atoms): 1,191 to 4,123 s each on 16 vCPUs (AMD EPYC, Intel Xeon).", "single points in VASP, in r²SCAN+rVV10, 6 runs (16 to 72 atoms): 1,567 to 7,860 s each on 32 vCPUs (AMD EPYC, Intel Xeon).", "single points in VASP, in rev-vdW-DF2, with spin, 2 runs (56 to 72 atoms): 504 to 814 s each on 32 vCPUs (AMD EPYC, Intel Xeon).", "search over packings with the learned potential PET-MAD-S and D3 (32 atoms): 127 s on 16 vCPUs (Intel Xeon).", "single points in VASP, in rev-vdW-DF2, with spin (32 atoms): 750 s on 16 vCPUs (AMD EPYC)."]}